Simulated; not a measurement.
{"series": "Diffusion of C along grain boundaries of W (bcc)", "what_changes": "the boundary", "about": "These values are gathered from the members' own records, and the series may have further members that aren't given here. A pair of members is compared in the methods that have both. The methods disagree on it if two put it in opposite orders, each by more than any stated margin, and it's otherwise too close to tell if one is within that margin. Signs are counted likewise. A percentage is null where the mean size is within the margin. Agreement between methods doesn't show that they're right.", "quantities": [{"quantity": "activation energy in the easiest direction, in eV"}, {"quantity": "segregation energy of the lowest state, in eV (negative where it's bound)", "methods_and_checks": ["r²SCAN forms and saddles in the DFT code, from a learned potential's search, with the other methods as single points on those structures, scaled to their own lattices. They're at 0 K, with one defect in a small periodic cell. Each activation energy counts from the lowest state in its own cell, so a boundary that binds the mover can have a higher one than the crystal and still carry more. H, B, C, N and O were made to travel only as interstitials. This sort missed its lab check, of activation energies in metals. Differences between guests in one metal were off by 0.41 eV, or 148% of their measured size. Differences between metals' self-diffusion were off by 0.50 eV, or 54% of their measured size. Most guests' measurements are of the triple product, which includes segregation, and were compared with the route's top over the guest in the perfect crystal. The median of three of our higher-energy boundaries stood for a polycrystal. Each was taken in its easiest direction, though a real polycrystal needs the harder ones too."], "members": [{"member": "Σ3 (112)[1-10] symmetric tilt boundary", "r²SCAN": -1.7, "PBEsol": -1.67, "RPBE": -1.56}, {"member": "Σ3 (110) twist boundary", "note": "For C as an interstitial, at the boundary: at its highest point along [1-12] the two sides have sheared by 0.4 Å, which one defect couldn't do to a wide boundary, so that barrier may depend on the cell's width.", "r²SCAN": -1.62, "PBEsol": -1.57, "RPBE": -1.48}, {"member": "Σ5 (310)[001] symmetric tilt boundary", "r²SCAN": -2.88, "PBEsol": -2.89, "RPBE": -2.59}, {"member": "Σ13 (510)[001] symmetric tilt boundary", "r²SCAN": -3.12, "PBEsol": -3.06, "RPBE": -2.76}, {"member": "Σ7 (321)[-111] symmetric tilt boundary", "r²SCAN": -2.29, "PBEsol": -2.25, "RPBE": -2.02}, {"member": "Σ13 (431)[-111] symmetric tilt boundary", "r²SCAN": -2.33, "PBEsol": -2.28, "RPBE": -2.14}, {"member": "Σ11 (332)[1-10] symmetric tilt boundary", "r²SCAN": -2.8, "PBEsol": -2.78, "RPBE": -2.59}, {"member": "Σ3 (111)[1-10] symmetric tilt boundary", "r²SCAN": -3.19, "PBEsol": -3.12, "RPBE": -2.89}, {"member": "Σ11 (113)[1-10] symmetric tilt boundary", "r²SCAN": -3.57, "PBEsol": -3.54, "RPBE": -3.24}, {"member": "Σ9 (114)[1-10] symmetric tilt boundary", "r²SCAN": -3.2, "PBEsol": -3.18, "RPBE": -2.89}, {"member": "Σ19 (116)[1-10] symmetric tilt boundary", "r²SCAN": -2.89, "PBEsol": -2.86, "RPBE": -2.57}, {"member": "Σ17 (530)[001] symmetric tilt boundary", "r²SCAN": -2.83, "PBEsol": -2.73, "RPBE": -2.51}, {"member": "Σ5 (210)[001] symmetric tilt boundary", "note": "For C as an interstitial, at the boundary: its highest hop along [001] moves 6 atoms at once, by 6.8 Å in all, in a cell only 7.1 Å wide, so its barrier may depend on that width.", "r²SCAN": -2.87, "PBEsol": -2.76, "RPBE": -2.61}, {"member": "Σ9 (221)[1-10] symmetric tilt boundary", "r²SCAN": -3.07, "PBEsol": -3.08, "RPBE": -2.87}, {"member": "Σ5 (001) twist boundary", "r²SCAN": -3.87, "PBEsol": -3.7, "RPBE": -3.42}], "agreement": {"margin": 0.05, "all methods": {"on_each_member's_sign": {"agree": 15, "disagree": 0}, "on_each_pair's_order": {"agree": 91, "disagree": 0, "too_close_to_tell": 14}}, "PBEsol against r²SCAN": {"on_each_member's_sign": {"agree": 15, "disagree": 0}, "on_each_pair's_order": {"agree": 94, "disagree": 0, "too_close_to_tell": 11}, "mean_difference": 0.0507, "mean_absolute_difference_as_percent_of_the_mean_size": 1.9, "mean_absolute_difference_in_changes_between_members_as_percent_of_their_mean_size": 7.5}, "RPBE against r²SCAN": {"on_each_member's_sign": {"agree": 15, "disagree": 0}, "on_each_pair's_order": {"agree": 91, "disagree": 0, "too_close_to_tell": 14}, "mean_difference": 0.273, "mean_absolute_difference_as_percent_of_the_mean_size": 9.7, "mean_absolute_difference_in_changes_between_members_as_percent_of_their_mean_size": 14.1}}}, {"quantity": "activation energy in the easiest direction less the perfect crystal's, in eV"}, {"quantity": "activation energy of that mover's dilute flux in the easiest direction less the perfect crystal's, in eV (with the segregation energy counted)"}]}